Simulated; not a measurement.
{"property": "how strain changes a point defect's energies", "host": "wurtzite ZnO", "formula": "ZnO", "defect": "Sn on a site of Zn", "symbol": "Sn_Zn", "method": "Plane-wave PAW DFT, in a supercell of 300 sites with one k-point at Γ, Gaussian smearing of 0.01 eV and no symmetry, at 0 K and without vibrations, dispersion or spin–orbit coupling. Each charge starts from its own lowest site, structure and spin, which a search of many sites, rebonded shapes and random moves had found in r²SCAN and HSE06, without strain and with an older build. HSE06 relaxed the atoms to 0.005 eV/Å without strain, and to 0.01 at each strain of the series. DD-r²SCAN, r²SCAN and HSEsol each moved the atoms again, without strain. Each method has its own lattice and elastic constants, and its cutoff's middle is 510 eV in HSE06, 570 eV in DD-r²SCAN, 570 eV in r²SCAN and 570 eV in HSEsol. DD-r²SCAN is a dielectric-dependent global hybrid on r²SCAN, whose 23.1% of exact exchange is the inverse of r²SCAN's optical permittivity. Each relaxed cell was searched for lower electronic states, with an open shell's net spin held. A strained one starts from the unstrained structure and magnetic order, so another form may come lower under strain. Dipoles come from the stress less the perfect supercell's, averaged over the defect's own symmetry. Charged formation energies have Kumagai and Oba's correction, with r²SCAN's static permittivity and its slope in the strain. Their dipoles take the band edge's own slope, in place of the program's estimated offset.", "known_error": "Against measurements, and as a share of their mean size, HSE06 missed the volumes of 12 dopants in Si, Ge, GaAs and diamond by 20% on average, the pressure shifts of 16 levels in Si, Ge, GaAs and InP by 19%, and the traceless dipoles of 6 defects in Si and diamond by 26%, with every clear sign right. Most of those levels' shifts are largely the band's own. No other host was checked, and so no oxide or nitride.", "definitions": "Strain and stress are positive in tension. The conventional cell's a lies along x and its b in the plane of x and y, and tensors are listed as xx, yy, zz, yz, xz and xy. The elastic dipole is minus the formation energy's slope in the strain, with the atoms' chemical potentials fixed. The relaxation volume is that energy's slope in the pressure, where 1 Å³ is 6.24 meV/GPa. It's the crystal's change of volume at a fixed number of sites. An atom's listed neighbours are only its nearest, and may leave out bonds that are over about a tenth longer. A charged defect's values depend on where its electrons go, and have the Fermi level tied to the valence band's top unless they name the conduction band. Where a strain splits either edge, dipoles and slopes take its mean, while the series takes the highest valence state and the lowest conduction one. Under biaxial strain the crystal is a film on the named plane with a free face, and under uniaxial stress a bar along the named direction with free sides, both by linear elasticity. The values hold only for the printed form and its copies under the host's symmetry. Any form on an unlike site or along an unlike bond (basal instead of along c, or the reverse) wasn't strained, though it can lie close in energy and have slopes of the other sign.", "notes": ["r²SCAN has no value for the charge +1, since a carrier spread over the supercell.", "In HSE06 the charge +1 has a carrier that is only weakly bound, and spreads over many atoms. Its dipole's shape and axis may follow the supercell and its k-point, so those, its slopes and its series away from pure pressure are unreliable in every method.", "The series has no value for the charge +1 at a volume change of +1.5%, a biaxial strain of +1% and a biaxial strain of +2%, since a carrier left the defect and spread over the supercell."], "host_crystal": {"space_group": "P6_3mc", "a_b_c_Å": {"HSE06": [3.249, 3.249, 5.221], "DD-r²SCAN": [3.226, 3.226, 5.176], "r²SCAN": [3.236, 3.236, 5.211], "HSEsol": [3.215, 3.215, 5.167]}, "volume_per_atom_Å3": {"HSE06": 11.94, "DD-r²SCAN": 11.66, "r²SCAN": 11.81, "HSEsol": 11.57}, "bulk_modulus_GPa": {"HSE06": 145, "DD-r²SCAN": 158, "r²SCAN": 150, "HSEsol": 158}, "elastic_constants_in_HSE06_GPa": {"C11": 213, "C12": 121, "C13": 105, "C33": 219, "C44": 43, "C66": 46}, "band_gap_eV": {"HSE06": 2.52, "DD-r²SCAN": 3.41, "r²SCAN": 1.26, "HSEsol": 2.48}, "gap_under_pressure_meV_per_GPa": {"HSE06": 16.1, "DD-r²SCAN": 15.4, "r²SCAN": 10.3, "HSEsol": 14.6}, "dipole_to_add_per_unit_charge_for_the_conduction_band_in_HSE06_eV": [1.6, 1.6, 3.6, 0.0, 0.0, 0.0]}, "states": [{"charge": 2, "net_spin_μB": 0, "structure_in_HSE06": {"point_group_within_0.1_Å": "3m", "in_words": "One Sn has 4 O at 1.96 to 1.97 Å, and lies on a site of Zn, which in the perfect crystal has 4 neighbours at a mean 1.98 Å.", "nearest_atoms_Å": ["Sn 0.00 0.00 0.00", "O 0.00 -1.87 -0.58", "O 1.62 0.94 -0.58", "O -1.62 0.94 -0.58", "O 0.00 0.00 1.97"]}, "Bader_charges_and_volumes_in_HSE06": "Sn +2.41 e and 12.5 Å³; the perfect host's O -1.31 e and 13.4 Å³; the perfect host's Zn +1.31 e and 10.4 Å³", "elastic_dipole_eV": {"HSE06": [12.4, 12.4, 8.5, 0.0, 0.0, 0.0], "DD-r²SCAN": [13.0, 13.0, 8.8, 0.0, 0.0, 0.0], "r²SCAN": [13.4, 13.4, 9.8, 0.0, 0.0, 0.0], "HSEsol": [12.9, 12.9, 8.8, 0.0, 0.0, 0.0]}, "relaxation_volume_Å3": {"HSE06": 12.1, "DD-r²SCAN": 11.6, "r²SCAN": 12.9, "HSEsol": 11.7}, "relaxation_volume_with_the_Fermi_level_at_the_conduction_band_Å3": {"HSE06": 17.3, "DD-r²SCAN": 16.6, "r²SCAN": 16.2, "HSEsol": 16.4}, "slopes_of_the_formation_energy": {"meV_per_%_of_biaxial_strain": {"(0 0 1)": {"HSE06": -167, "DD-r²SCAN": -169, "r²SCAN": -168, "HSEsol": -169}}, "meV_per_%_of_strain_under_uniaxial_stress": {"[1 0 0]": {"HSE06": -47, "DD-r²SCAN": -46, "r²SCAN": -44, "HSEsol": -46}}}}, {"charge": 1, "net_spin_μB": 1, "structure_in_HSE06": {"point_group_within_0.04_Å": "3m", "in_words": "One Sn has 4 O at 1.97 to 1.98 Å, and lies on a site of Zn, which in the perfect crystal has 4 neighbours at a mean 1.98 Å.", "nearest_atoms_Å": ["Sn 0.00 0.00 0.00", "O -1.63 0.94 -0.59", "O 0.00 -1.88 -0.59", "O 1.63 0.94 -0.59", "O 0.00 0.00 1.98"]}, "Bader_charges_and_volumes_in_HSE06": "Sn +2.36 e and 12.8 Å³", "elastic_dipole_eV": {"HSE06": [12.4, 12.4, 10.7, 0.0, 0.0, 0.0], "DD-r²SCAN": [12.9, 12.9, 11.0, 0.0, 0.0, 0.0], "HSEsol": [12.8, 12.8, 11.0, 0.0, 0.0, 0.0]}, "relaxation_volume_Å3": {"HSE06": 13.0, "DD-r²SCAN": 12.4, "HSEsol": 12.4}, "relaxation_volume_with_the_Fermi_level_at_the_conduction_band_Å3": {"HSE06": 15.6, "DD-r²SCAN": 14.9, "HSEsol": 14.7}, "slopes_of_the_formation_energy": {"meV_per_%_of_biaxial_strain": {"(0 0 1)": {"HSE06": -145, "DD-r²SCAN": -145, "HSEsol": -145}}, "meV_per_%_of_strain_under_uniaxial_stress": {"[1 0 0]": {"HSE06": -41, "DD-r²SCAN": -40, "HSEsol": -40}}}}], "levels": [{"transition": "(+2/+1)", "above_the_valence_band_eV": {"HSE06": 1.98, "DD-r²SCAN": 2.62, "HSEsol": 1.92}, "growth_of_its_distance_from_the_valence_band_meV_per_GPa": {"HSE06": 5, "DD-r²SCAN": 5, "HSEsol": 5}, "growth_of_its_distance_from_the_conduction_band_meV_per_GPa": {"HSE06": 11, "DD-r²SCAN": 11, "HSEsol": 10}}], "agreement_of_the_methods": "Each of the defect's volumes and slopes has 3 to 4 methods. Of the 10 that aren't close to zero, they agree on every sign, and their range is a median 6% of the largest size. They agree on the order of the charges' volumes.", "series_in_HSE06": {"hydrostatic_pressure": {"volume_change_%": [-1.5, 0.0, 1.5], "pressure_GPa": [2.25, 0.0, -2.1], "band_gap_eV": [2.559, 2.524, 2.489], "charge_+2": {"change_in_formation_energy_meV": [164, 0, -163], "the_same_at_the_conduction_band_meV": [234, 0, -233], "mean_distance_from_Sn_to_its_4_nearest_O_Å": [1.958, 1.962, 1.967]}, "charge_+1": {"change_in_formation_energy_meV": [177, 0, null], "the_same_at_the_conduction_band_meV": [212, 0, null], "mean_distance_from_Sn_to_its_4_nearest_O_Å": [1.969, 1.973, null]}, "(+2/+1)_above_the_valence_band_eV": [1.991, 1.978, null]}, "biaxial_strain_on_(0 0 1)": {"strain_%": [-2.0, -1.0, 0.0, 1.0, 2.0], "stress_GPa": [-4.88, -2.39, 0.0, 2.27, 4.43], "volume_change_per_unit_strain": 1.04, "band_gap_eV": [2.508, 2.519, 2.524, 2.523, 2.516], "rise_of_the_valence_top_beyond_its_mean_slope_meV": [2, 1, 0, 1, 3], "charge_+2": {"change_in_formation_energy_meV": [321, 163, 0, -171, -351], "the_same_at_the_conduction_band_meV": [288, 153, 0, -174, -367], "mean_distance_from_Sn_to_its_4_nearest_O_Å": [1.955, 1.959, 1.962, 1.967, 1.973]}, "charge_+1": {"change_in_formation_energy_meV": [267, 140, 0, null, null], "the_same_at_the_conduction_band_meV": [251, 135, 0, null, null], "mean_distance_from_Sn_to_its_4_nearest_O_Å": [1.967, 1.97, 1.973, null, null]}, "(+2/+1)_above_the_valence_band_eV": [1.925, 1.955, 1.978, null, null]}, "uniaxial_stress_along_[1 0 0]": {"strain_%": [-1.0, 0.0, 1.0], "stress_GPa": [-1.33, 0.0, 1.3], "volume_change_per_unit_strain": 0.29, "band_gap_eV": [2.506, 2.524, 2.507], "rise_of_the_valence_top_beyond_its_mean_slope_meV": [17, 0, 16], "charge_+2": {"change_in_formation_energy_meV": [80, 0, -16], "the_same_at_the_conduction_band_meV": [44, 0, -51], "mean_distance_from_Sn_to_its_4_nearest_O_Å": [1.962, 1.962, 1.964]}, "charge_+1": {"change_in_formation_energy_meV": [56, 0, -26], "the_same_at_the_conduction_band_meV": [38, 0, -43], "mean_distance_from_Sn_to_its_4_nearest_O_Å": [1.972, 1.973, 1.974]}, "(+2/+1)_above_the_valence_band_eV": [1.955, 1.978, 1.969]}}, "run_times": ["HSE06 relaxation and search for lower states of the perfect supercell, in the DFT code (300 atoms): 42 s on one H200.", "HSE06 relaxation and search for lower states, in the DFT code, 2 runs (300 atoms): 50 to 70 s each on one H100.", "HSE06 relaxations and searches for lower states under strain of the perfect supercell, in the DFT code, 3 runs (300 atoms): 83 to 149 s each on one H200.", "HSE06 relaxations and searches for lower states under strain, in the DFT code, 2 runs (300 atoms): 293 to 338 s each on one H100.", "DD-r²SCAN relaxation and search for lower states of the perfect supercell, in the DFT code (300 atoms): 66 s on one H200.", "DD-r²SCAN relaxation and search for lower states, in the DFT code, 2 runs (300 atoms): 78 to 91 s each on one H100.", "r²SCAN relaxation and search for lower states of the perfect supercell, in the DFT code (300 atoms): 86 s on 32 vCPUs (AMD EPYC).", "r²SCAN relaxation and search for lower states, in the DFT code, 2 runs (300 atoms): 81 to 193 s each on 32 vCPUs (AMD EPYC).", "HSEsol relaxation and search for lower states of the perfect supercell, in the DFT code (300 atoms): 69 s on one H100.", "HSEsol relaxation and search for lower states, in the DFT code, 2 runs (300 atoms): 68 s each on one H100."]}